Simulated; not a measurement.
{"title": "Ordered monolayers of R–PO(OH)₂ (R = pentafluorophenyl) on bare AlN(10-10)", "method": "Plane-wave PAW DFT in VASP 6.6.1, at 0 K with no vibrations. rev-vdW-DF2 relaxed the structures, and r²SCAN+rVV10, optB88-vdW and BEEF-vdW are single points on those. The three vdW-DFs use VASP's recommended PAW datasets at 500 eV, and r²SCAN+rVV10 harder ones at 600 eV. The single points have real-space projectors, a dipole correction and on a metal a finer mesh of k-points than the relaxations. Smearing is Gaussian, of 0.15 eV on a metal and otherwise 0.03, and energies are extrapolated to none. At each density, rigid molecules with extended chains were packed from random starts, the learned potential PET-MAD-S with D3 relaxed and varied the best of those, and DFT relaxed the lowest few. The free molecule is the lowest of up to four conformers, with its chain extended. A second search on the potential began from the lowest arrangements of the heads and their protons that it had found with ethyl tails.", "known_errors": "This kind of calculation missed our marks against measured monolayers, each of which was compared at its measured density, or else at the one with the lowest energy per molecule. For 33 layers the change of work function was off by 0.5 to 0.6 eV (69 to 87%, by the functional), mostly too negative, which is about as poor as guessing one value. Only 8 of those were measured from a clean face, and there rev-vdW-DF2 was off by 0.4 eV (56%). The tilts of 22 were off by 23° (109%), mostly too large. The thicknesses of 13 were off by 18%, and the densities of 18 by 19%, both mostly too small. The energies are unchecked. A second, harder search of 55 random layers found a packing over 0.1 eV lower for 3 of them, by up to 0.3 eV (16%). It moved their changes of work function, which depend strongly on the packing, by about 0.14 eV (12%) on average, and by up to 1.6 eV. Finer k-points moved 16 layers' energies by at most 0.02 eV (0.3% on average). The layer is a perfect crystal with at most three molecules in its cell, on a flat face. So small a cell can space the heads unevenly, which overstates a layer's crowding. A real layer has disordered chains, domains and pinholes, and may rebuild the face, as thiolates do on Cu, Ag and Au by binding adatoms. The search started from the stated form of the head, with acidic protons free to move, so another form may be lower. No barrier to forming the layer, or to its falling apart, was calculated. The energies leave out the entropy that a gas loses on binding, and any solvent, so they don't by themselves say which density forms. ", "face": {"name": "bare AlN(10-10)", "made": "The slab was cut from the bulk crystal, with 4 bilayers and a bare, relaxed back. The lowest 2 are held. It keeps the lattice constants of r²SCAN+rVV10, and was relaxed again in each layer's own cell."}, "molecule": {"formula": "C₆H₂F₅O₃P", "smiles": "OP(=O)(O)c1c(F)c(F)c(F)c(F)c1F", "R": "pentafluorophenyl"}, "equation": "R–PO(OH)₂ → RPO₃H* + H*", "notation": "* marks what is on the face, and a negative energy is downhill from the clean face and the gas. The H* is on one of the face's anions. A tilt is from the face's normal, and the thickness runs from the clean face's highest atom to each molecule's highest, both other than H, and is averaged over the cell's molecules. The change of work function is that of the vacuum level over the face, against that under the slab. It leaves out band bending.", "layers": [{"molecules_per_nm²": 4.32, "area_per_molecule_Å²": 23.2, "molecules_in_the_cell": 2, "k_points": "2×4", "energy_of_the_equation_per_molecule_eV": {"rev-vdW-DF2": -5.8, "r²SCAN+rVV10": -6.36, "optB88-vdW": -6.24, "BEEF-vdW": -5.34}, "energy_per_area_in_rev-vdW-DF2_eV_per_nm²": -25.0, "change_of_work_function_eV": {"rev-vdW-DF2": 0.81, "r²SCAN+rVV10": 0.86, "optB88-vdW": 0.84, "BEEF-vdW": 1.01}, "tilt_of_each_tail_degrees": [25, 9], "thickness_Å": 8.3, "each_molecule's_bonds_to_the_face_Å": ["O–Al 1.79, O–Al 1.86, O–Al 1.86", "O–Al 1.83, O–Al 1.85, O–Al 1.85"], "packings_relaxed_with_the_potential": 480, "DFT's_other_packings_above_it_eV_per_molecule": [0.17, 0.37], "doubts": ["Some of these results are doubtful; see the notes after them."], "notes_on_the_results": {"doubts": ["Protons moved as it relaxed. In each cell the molecules have given 4 to the face, where by the equation they give 2. The values are of the relaxed structure.", "The molecules have pulled 1 Al a cell out of the face, so they may go on to etch it."]}}, {"molecules_per_nm²": 3.24, "area_per_molecule_Å²": 30.9, "molecules_in_the_cell": 2, "k_points": "2×3", "energy_of_the_equation_per_molecule_eV": {"rev-vdW-DF2": -6.96, "r²SCAN+rVV10": -7.44, "optB88-vdW": -7.35, "BEEF-vdW": -6.7}, "energy_per_area_in_rev-vdW-DF2_eV_per_nm²": -22.5, "change_of_work_function_eV": {"rev-vdW-DF2": 2.29, "r²SCAN+rVV10": 2.4, "optB88-vdW": 2.32, "BEEF-vdW": 2.52}, "tilt_of_each_tail_degrees": [37, 37], "thickness_Å": 7.7, "each_molecule's_bonds_to_the_face_Å": ["O–Al 1.75, O–Al 1.75", "O–Al 1.75, O–Al 1.75"], "packings_relaxed_with_the_potential": 473, "DFT's_other_packings_above_it_eV_per_molecule": [0.0, 0.06, 0.06], "notes_on_the_results": {"doubts": ["Protons moved as it relaxed. In each cell the molecules have given 4 to the face, where by the equation they give 2. The values are of the relaxed structure."]}}, {"molecules_per_nm²": 2.59, "area_per_molecule_Å²": 38.6, "molecules_in_the_cell": 2, "k_points": "2×3", "energy_of_the_equation_per_molecule_eV": {"rev-vdW-DF2": -6.74, "r²SCAN+rVV10": -7.22, "optB88-vdW": -7.1, "BEEF-vdW": -6.5}, "energy_per_area_in_rev-vdW-DF2_eV_per_nm²": -17.5, "change_of_work_function_eV": {"rev-vdW-DF2": 2.15, "r²SCAN+rVV10": 2.25, "optB88-vdW": 2.18, "BEEF-vdW": 2.35}, "tilt_of_each_tail_degrees": [39, 38], "thickness_Å": 7.7, "each_molecule's_bonds_to_the_face_Å": ["O–Al 1.76, O–Al 1.77", "O–Al 1.77, O–Al 1.77"], "packings_relaxed_with_the_potential": 480, "DFT's_other_packings_above_it_eV_per_molecule": [0.06, 0.11], "notes_on_the_results": {"doubts": ["Protons moved as it relaxed. In each cell the molecules have given 4 to the face, where by the equation they give 2. The values are of the relaxed structure."]}}], "between_the_densities": {"molecules_per_nm²_with_the_lowest_energy_per_molecule": {"rev-vdW-DF2": 3.24, "r²SCAN+rVV10": 3.24, "optB88-vdW": 3.24, "BEEF-vdW": 3.24}, "one_density_is_within_0.05_eV_of_the_lowest_in_every_method": true, "energy_of_each_added_molecule_eV": {"from 2.59 to 3.24 per nm²": {"rev-vdW-DF2": -7.8, "r²SCAN+rVV10": -8.3, "optB88-vdW": -8.4, "BEEF-vdW": -7.5}, "from 3.24 to 4.32 per nm²": {"rev-vdW-DF2": -2.3, "r²SCAN+rVV10": -3.1, "optB88-vdW": -2.9, "BEEF-vdW": -1.3}}, "note": "An added molecule's energy is a small difference between two layers, which magnifies their errors several times."}, "structure_of_one_layer": {"molecules_per_nm²": 3.24, "cell_Å": [[-10.556, 0.0, 0.0], [-0.395, -5.849, 0.0], [0.0, 0.0, 36.0]], "atoms_Å": ["Al -4.17 -2.07 1.20 held", "N -4.99 -0.53 1.00 held", "Al -4.30 -5.13 1.76 held", "N -5.19 -3.46 1.84 held", "Al -2.75 -1.44 3.68 held", "N -4.03 -5.63 3.64 held", "Al -2.94 -4.38 4.51 held", "N -3.83 -2.71 4.53 held", "Al -1.38 -0.72 6.34", "N -2.66 -4.89 6.33", "Al -1.57 -3.66 7.25", "N -2.46 -1.98 7.24", "Al -10.57 0.03 9.07", "N -1.30 -4.16 9.09", "Al -0.18 -2.91 9.96", "N -6.57 -4.19 9.90", "Al -1.43 -0.61 1.20 held", "N -2.65 -4.92 1.00 held", "Al -1.56 -3.67 1.76 held", "N -2.45 -2.00 1.84 held", "Al -0.40 -5.83 3.68 held", "N -1.29 -4.17 3.64 held", "Al -0.20 -2.92 4.51 held", "N -1.09 -1.24 4.53 held", "Al -9.59 -5.10 6.34", "N -10.49 -3.43 6.33", "Al -9.39 -2.18 7.22", "N -10.29 -0.50 7.26", "Al -8.23 -4.36 9.03", "N -9.11 -2.70 9.00", "Al -8.04 -1.47 9.96", "N -3.82 -2.72 9.90", "Al -9.65 -5.00 1.20 held", "N -10.47 -3.46 1.00 held", "Al -9.38 -2.21 1.76 held", "N -10.27 -0.53 1.84 held", "Al -8.22 -4.37 3.68 held", "N -9.11 -2.70 3.64 held", "Al -8.02 -1.46 4.51 held", "N -9.31 -5.63 4.53 held", "Al -6.85 -3.64 6.34", "N -7.74 -1.97 6.33", "Al -6.65 -0.73 7.25", "N -7.94 -4.90 7.24", "Al -5.49 -2.90 9.06", "N -6.38 -1.24 9.09", "Al -5.65 -5.84 9.96", "N -1.09 -1.26 9.90", "Al -6.91 -3.54 1.20 held", "N -7.73 -1.99 1.00 held", "Al -6.64 -0.75 1.76 held", "N -7.93 -4.92 1.84 held", "Al -5.49 -2.90 3.68 held", "N -6.37 -1.24 3.64 held", "Al -5.67 -5.85 4.51 held", "N -6.57 -4.17 4.53 held", "Al -4.11 -2.18 6.34", "N -5.01 -0.51 6.33", "Al -4.31 -5.10 7.22", "N -5.21 -3.42 7.26", "Al -2.75 -1.43 9.03", "N -4.03 -5.62 9.00", "Al -2.96 -4.39 9.96", "N -9.29 -5.64 9.90", "O -2.95 -4.95 11.62", "P -3.84 -5.99 12.41", "O -3.14 -7.29 12.62", "O -5.19 -6.15 11.62", "C -4.31 -5.10 13.91", "C -4.07 -5.55 15.21", "F -3.44 -6.73 15.43", "C -4.46 -4.82 16.33", "F -4.21 -5.28 17.57", "C -5.10 -3.60 16.16", "F -5.48 -2.88 17.23", "C -5.36 -3.12 14.88", "F -5.99 -1.93 14.72", "C -4.97 -3.87 13.78", "F -5.24 -3.36 12.55", "H -4.30 -8.29 10.90", "O -8.03 -2.03 11.62", "P -8.92 -3.07 12.40", "O -8.22 -4.37 12.61", "O -10.27 -3.23 11.62", "C -9.39 -2.19 13.91", "C -10.06 -0.96 13.79", "F -10.32 -0.44 12.56", "C -10.46 -0.22 14.89", "F -11.10 0.96 14.74", "C -10.21 -0.71 16.17", "F -10.60 -0.01 17.25", "C -9.55 -1.93 16.33", "F -9.30 -2.40 17.56", "C -9.15 -2.65 15.20", "F -8.52 -3.83 15.42", "H -6.76 -3.96 10.90", "H -9.38 -5.36 10.90", "H -1.28 -1.04 10.90"]}, "run_times": ["rev-vdW-DF2 relaxation of a molecule in VASP, with the learned potential PET-MAD-S choosing the steps, 3 runs (17 atoms): 539 to 805 s each on 32 vCPUs (AMD EPYC).", "single points of a molecule in VASP, in rev-vdW-DF2, optB88-vdW, BEEF-vdW (17 atoms): 425 s on 32 vCPUs (AMD EPYC).", "single points of a molecule in VASP, in r²SCAN+rVV10 (17 atoms): 292 s on 32 vCPUs (AMD EPYC).", "search over packings with the learned potential PET-MAD-S and D3, 31 runs (74 to 114 atoms): 342 to 1,471 s each on 32 vCPUs (AMD EPYC, Intel Xeon).", "rev-vdW-DF2 relaxation in VASP, with the learned potential PET-MAD-S choosing the steps, 17 runs (64 to 114 atoms): 232 to 1,465 s each on 32 vCPUs (AMD EPYC, Intel Xeon).", "rev-vdW-DF2 relaxation in VASP, with the learned potential PET-MAD-S choosing the steps, 3 runs (48 atoms): 300 to 1,833 s each on 16 vCPUs (AMD EPYC).", "single points in VASP, in rev-vdW-DF2, optB88-vdW, BEEF-vdW, 5 runs (64 to 114 atoms): 323 to 911 s each on 32 vCPUs (AMD EPYC, Intel Xeon).", "single points in VASP, in r²SCAN+rVV10, 6 runs (48 to 114 atoms): 472 to 2,335 s each on 32 vCPUs (AMD EPYC, Intel Xeon).", "single points in VASP, in rev-vdW-DF2, with spin, 3 runs (82 to 114 atoms): 407 to 616 s each on 32 vCPUs (AMD EPYC, Intel Xeon).", "single points in VASP, in rev-vdW-DF2, optB88-vdW, BEEF-vdW (48 atoms): 920 s on 16 vCPUs (AMD EPYC)."]}